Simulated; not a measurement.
{"material": "Pnma Pd₃B(001) on F-43m SiC(110)", "family": "metals on semiconductors and insulators", "design": {"substrate": "SiC", "film": "Pd3B", "fit": 1}, "method": "One abrupt interface between two stoichiometric slabs in vacuum, at 0 K, with the film strained to the substrate. Indices are on the axes of each space group's standard setting. Each crystal was relaxed beforehand in r²SCAN+rVV10 in VASP. The learned potential PET-MAD ranked its faces and endings, and with D3 chose the arrangement, and but for magnetic metals and some other magnets set the film's thinning and inner displacements and each slab's far face, which DFT holds as they are. r²SCAN+rVV10 in our DFT code (PAW, 480 eV, dipole correction) relaxed up to 6 Å on each side of the interface, and the same atoms of each slab alone, for up to three pairs of endings. The values are those of the pair with the highest work of separation less the cost of its two cuts, which is the potential's less what the bare slabs gain in DFT. Band edges are those of the unstrained bulk crystals in HSE06, plus any spin–orbit shift from r²SCAN in VASP, lined up by the atoms' potentials in each slab's middle, and followed to the interface along any field there.", "check_against_measurements": {"summary": "The barriers were compared with published measurements on 249 pairs, whatever face was measured and with a pair's two barriers related by its measured gap, and were 0.45 eV off for electrons and 0.53 for holes (root mean square), with the largest misses on wide gaps. Their differences between two substrates under one metal beat predicting none, though for electrons only narrowly without the gaps of over 5 eV, but those between two metals on one substrate didn't: they were 0.44 eV off against 0.38, though 70% of those measured at 0.2 eV or more had the right sign. The works were compared with those of 62 pairs, mostly from liquid drops on ceramics or glass and then raised by 28% (the median by which the solid metals' calculated surface energies exceed their liquids' measured surface tensions), and were 0.76 J/m² too high on average, most of all on nitrides, SiC and diamond, and their differences were worse than predicting none (1.04 against 0.54 J/m²). The dipole is unchecked. Where two metals' barriers were calculated to differ by 0.65 eV or more, the measured difference was typically a third of that, so a ranking of metals is the calculation's, and may not hold in real contacts. The 25 electron barriers that were calculated at 0.6 eV or less, with 1.5 eV or more for holes, were 0.5 eV too low on average. About a fifth of the library was added after this comparison: most of its magnets, ordered alloys and semimetals, every crystal of over 24 atoms, and those with Pr, Nd or a noble gas. Eleven electron barriers with those metals, seven of them Cr's, were then 0.77 eV off, or 0.43 without Cr on BN, which was 2.2 eV too low. Three more were stopped unfinished.", "properties": {"electron barrier": {"bar": "missed, with an error in a change of substrate of 0.63 eV, against a bar of 0.40 and 1.31 for predicting no change", "least_change_taken_as_resolved": "0.65 eV"}, "hole barrier": {"bar": "missed, with an error in a change of substrate of 0.80 eV, against a bar of 0.40 and 1.71 for predicting no change", "least_change_taken_as_resolved": "0.8 eV"}}, "failed": {"a barrier's change between two metals on one substrate": "an error of 0.44 eV, against a bar of 0.40 and 0.38 for predicting no change", "work of separation": "an error in a change of 1.04 J/m², against a bar of 0.45 and 0.54 for predicting no change"}}, "known_limit": "Against measurements of liquid metals on crystals with a gap, this method's works of separation did worse than predicting no change. They are those of ideal, clean faces, and can be many times the measured ones, above all on diamond, SiC and nitrides. Our DFT code often warns that a k-mesh, which is shifted off Γ, lacks the crystal's symmetry. For 107 bulk crystals with that warning, the HSE06 gaps were within 0.1 eV of VASP's. Its effect on the slabs is untested.", "warnings": ["Nothing tests how far the two crystals would react in time, or whether this interface could be grown. Other faces, endings or oxygen contents can give very different values."], "caution": "Some of these results are doubtful; see the notes after them.", "substrate": {"formula": "SiC", "space_group": "F-43m", "lattice_lengths_A": [4.35, 4.35, 4.35], "face": "(110)", "cells_in_the_ending": 1, "outer_planes_before_relaxing": "SiC, SiC at 1.5 Å", "on_the_relaxed_bare_face": "each element's outermost atom lies at a depth of 0.0 Å for C and 0.2 Å for Si", "hse06_gap_eV": 2.22, "r2scan_rvv10_gap_without_spin_orbit_coupling_eV": 1.68, "spin_orbit_coupling_included": false, "bare_ionisation_energy_eV": 6.72, "bare_electron_affinity_eV": 4.5}, "film": {"formula": "Pd3B", "space_group": "Pnma", "lattice_lengths_A": [5.474, 7.608, 4.852], "face": "(001)", "cells_in_the_ending": 1, "outer_planes_before_relaxing": "B, Pd₃ at 0.5 Å, Pd₃ at 1.3 Å, B at 1.8 Å", "on_the_relaxed_bare_face": "each element's outermost atom lies at a depth of 0.0 Å for B and 0.0 Å for Pd", "note": "The lattice lengths are the unstrained crystal's, and the bare levels the strained film's.", "bare_work_function_eV": 5.0}, "fit": "1 cell of Pd₃B(001) on 3 of SiC(110), with [100] along [1-1-2], in 40.1 Å² and 112 atoms; the film is strained by −1.0% and −2.7% in the plane and +2.4% along its normal", "values": {"electron_barrier_eV": 0.75, "hole_barrier_eV": 1.47, "work_of_separation_J_per_m2": 3.4, "shortest_distance_across_A": 1.54, "interface_dipole_eV": -0.25}, "standard_errors": {}, "definitions": {"electron_barrier_eV": "The substrate's conduction edge less the Fermi level.", "hole_barrier_eV": "The Fermi level less the substrate's valence edge.", "work_of_separation_J_per_m2": "The energy to part the interface into two relaxed slabs, with the film still strained.", "shortest_distance_across_A": "The shortest distance between an atom of the substrate and one of the film.", "interface_dipole_eV": "How far joining raises the film's levels against the substrate's, from where a common vacuum level puts them."}, "search": ["the learned potential PET-MAD, with D3's dispersion, relaxed 32 placings, and has a work of separation of 3.50 J/m² for this one", "SiC ends, before relaxing and in one cell of its face, in SiC, SiC at 1.5 Å", "Pd₃B ends, before relaxing and in one cell of its face, in B, Pd₃ at 0.5 Å, Pd₃ at 1.3 Å, B at 1.8 Å"], "other_endings": [], "bonding": "shortest distance across 1.54 Å (B–C, the film's atom first); contacts within 1.17 times their covalent radii and 0.7 Å of both atoms' shortest: B–C 2.5 per nm² at 1.54 Å, Pd–C 7.5 per nm² at 2.23–2.32 Å, Pd–Si 14.9 per nm² at 2.37–2.66 Å", "structure": {"cell_A": [[3.076, 4.35, 0.0], [-6.152, 4.35, 0.0], [0.0, 0.0, 43.2]], "symbols": "Si C Si C Si C Si C Si C Si C Si C Si C Si C Si C Si C Si C Si C Si C Si C Si C Si C Si C Si C Si C Si C Si C Si C Si C Si C Si C Si C Si C Si C Si C Si C Si C Si C Si C Si C Si C B Pd Pd Pd Pd Pd Pd B B Pd Pd Pd Pd Pd Pd B B Pd Pd Pd Pd Pd Pd B B Pd Pd Pd Pd Pd Pd B B Pd Pd Pd Pd Pd Pd B", "substrate_atoms": 72, "positions_from_the_learned_potential_A": [[-1.54, 6.3, 7.21], [-3.08, 5.48, 6.97], [-3.08, 4.35, 8.44], [-4.62, 3.29, 8.48], [-1.54, 6.52, 10.05], [-3.08, 5.43, 10.03], [-3.08, 4.35, 11.57], [-4.62, 3.27, 11.57], [-1.54, 6.53, 13.1], [-3.08, 5.44, 13.1], [-3.08, 4.35, 14.64], [-1.54, 7.61, 14.64], [-1.54, 6.53, 16.18], [-3.08, 5.44, 16.18], [-3.08, 4.35, 17.72], [-1.54, 7.61, 17.72], [-1.54, 6.52, 19.25], [-3.08, 5.44, 19.24], [-3.08, 4.34, 20.76], [-1.54, 7.61, 20.77], [-1.55, 6.5, 22.29], [-3.08, 5.43, 22.29], [-3.13, 4.32, 23.78], [-1.58, 7.62, 23.78], [-4.62, 6.3, 7.21], [-0.0, 1.13, 6.97], [-0.0, 0.0, 8.44], [1.54, 3.29, 8.48], [-4.62, 6.52, 10.05], [-0.0, 1.08, 10.03], [-0.0, 0.0, 11.57], [1.54, 3.27, 11.57], [-4.61, 6.53, 13.1], [0.0, 1.09, 13.1], [-6.15, 4.35, 14.64], [1.54, 3.26, 14.64], [1.54, 2.18, 16.18], [0.0, 1.09, 16.18], [-6.15, 4.35, 17.72], [1.54, 3.26, 17.72], [1.54, 2.18, 19.26], [0.0, 1.09, 19.26], [0.0, 0.0, 20.8], [1.54, 3.27, 20.79], [-4.61, 6.53, 22.34], [0.0, 1.12, 22.32], [-0.04, 0.04, 23.88], [1.57, 3.27, 23.85], [-1.54, 1.95, 7.21], [-0.0, 5.48, 6.97], [-0.0, 4.35, 8.44], [-1.54, 3.29, 8.48], [-1.54, 2.17, 10.05], [-0.0, 5.43, 10.03], [-0.0, 4.35, 11.57], [-1.54, 3.27, 11.57], [-1.54, 2.18, 13.1], [0.0, 5.44, 13.1], [0.0, 4.35, 14.64], [-1.54, 3.26, 14.64], [-1.54, 2.18, 16.18], [0.0, 5.44, 16.18], [0.0, 4.35, 17.72], [-1.54, 3.26, 17.72], [-1.53, 2.17, 19.26], [0.0, 5.44, 19.26], [0.0, 4.35, 20.8], [-1.54, 3.26, 20.8], [-1.54, 2.18, 22.35], [0.01, 5.45, 22.36], [0.02, 4.28, 23.86], [-1.54, 3.29, 23.84], [-3.6, 4.35, 36.23], [0.89, 4.18, 36.21], [-5.58, 3.98, 36.21], [-3.29, 2.37, 36.2], [-4.01, 6.19, 35.52], [-1.74, 4.59, 35.52], [-0.65, 2.0, 35.35], [-2.0, 6.63, 34.93], [0.4, 3.5, 34.35], [-3.97, 3.82, 33.85], [2.42, 4.0, 33.74], [0.21, 5.56, 33.73], [0.89, 1.83, 32.98], [-1.33, 3.4, 32.98], [-2.43, 6.0, 32.91], [-1.11, 1.36, 32.43], [-3.52, 4.48, 31.85], [0.89, 4.18, 31.38], [-5.52, 3.99, 31.28], [-3.3, 2.43, 31.27], [-3.98, 6.17, 30.51], [-1.76, 4.61, 30.53], [-0.65, 2.0, 30.42], [-1.98, 6.64, 29.95], [0.43, 3.53, 29.37], [-3.97, 3.85, 28.94], [2.41, 4.03, 28.83], [0.2, 5.57, 28.8], [0.89, 1.86, 27.99], [-1.31, 3.4, 28.07], [-2.44, 6.05, 27.92], [-1.14, 1.34, 27.44], [-3.65, 4.59, 26.98], [0.86, 4.22, 26.34], [-5.61, 4.06, 26.36], [-3.29, 2.55, 26.39], [-3.97, 6.19, 25.42], [-1.72, 4.74, 25.63], [-0.7, 1.95, 25.42], [-1.88, 6.79, 25.06]], "relaxed_positions_A": [[-1.54, 6.3, 7.21], [-3.08, 5.48, 6.97], [-3.08, 4.35, 8.44], [-4.62, 3.29, 8.48], [-1.54, 6.52, 10.05], [-3.08, 5.43, 10.03], [-3.08, 4.35, 11.57], [-4.62, 3.27, 11.57], [-1.54, 6.53, 13.1], [-3.08, 5.44, 13.1], [-3.08, 4.35, 14.64], [-1.54, 7.61, 14.64], [-1.54, 6.53, 16.18], [-3.08, 5.44, 16.18], [-3.08, 4.35, 17.72], [-1.54, 7.61, 17.72], [-1.54, 6.52, 19.25], [-3.08, 5.44, 19.25], [-3.07, 4.34, 20.77], [-1.54, 7.61, 20.78], [-1.54, 6.51, 22.29], [-3.08, 5.43, 22.29], [-3.12, 4.32, 23.79], [-1.57, 7.61, 23.79], [-4.62, 6.3, 7.21], [-0.0, 1.13, 6.97], [-0.0, 0.0, 8.44], [1.54, 3.29, 8.48], [-4.62, 6.52, 10.05], [-0.0, 1.08, 10.03], [-0.0, 0.0, 11.57], [1.54, 3.27, 11.57], [-4.61, 6.53, 13.1], [0.0, 1.09, 13.1], [-6.15, 4.35, 14.64], [1.54, 3.26, 14.64], [1.54, 2.18, 16.18], [0.0, 1.09, 16.18], [-6.15, 4.35, 17.72], [1.54, 3.26, 17.72], [1.54, 2.18, 19.26], [0.0, 1.09, 19.26], [0.0, 0.01, 20.8], [1.54, 3.27, 20.8], [-4.6, 6.53, 22.34], [0.01, 1.12, 22.34], [-0.02, 0.06, 23.91], [1.58, 3.29, 23.84], [-1.54, 1.95, 7.21], [-0.0, 5.48, 6.97], [-0.0, 4.35, 8.44], [-1.54, 3.29, 8.48], [-1.54, 2.17, 10.05], [-0.0, 5.43, 10.03], [-0.0, 4.35, 11.57], [-1.54, 3.27, 11.57], [-1.54, 2.18, 13.1], [0.0, 5.44, 13.1], [0.0, 4.35, 14.64], [-1.54, 3.26, 14.64], [-1.54, 2.18, 16.18], [0.0, 5.44, 16.18], [0.0, 4.35, 17.72], [-1.54, 3.26, 17.72], [-1.53, 2.18, 19.26], [0.0, 5.44, 19.27], [0.01, 4.35, 20.81], [-1.53, 3.26, 20.81], [-1.53, 2.18, 22.37], [0.01, 5.45, 22.38], [0.04, 4.29, 23.88], [-1.53, 3.3, 23.87], [-3.62, 4.35, 36.26], [0.87, 4.18, 36.25], [-5.6, 3.97, 36.25], [-3.32, 2.37, 36.24], [-4.03, 6.18, 35.56], [-1.76, 4.58, 35.56], [-0.67, 1.99, 35.39], [-2.02, 6.63, 34.97], [0.38, 3.49, 34.39], [-4.0, 3.82, 33.89], [2.4, 3.99, 33.78], [0.19, 5.56, 33.77], [0.87, 1.82, 33.02], [-1.35, 3.39, 33.02], [-2.46, 6.0, 32.94], [-1.13, 1.35, 32.47], [-3.54, 4.47, 31.89], [0.87, 4.17, 31.42], [-5.54, 3.99, 31.32], [-3.32, 2.43, 31.31], [-4.0, 6.17, 30.55], [-1.78, 4.61, 30.58], [-0.67, 1.99, 30.46], [-2.0, 6.66, 29.99], [0.44, 3.49, 29.42], [-3.97, 3.85, 28.97], [2.4, 4.02, 28.86], [0.19, 5.57, 28.84], [0.88, 1.83, 28.02], [-1.31, 3.4, 28.12], [-2.44, 6.04, 27.97], [-1.17, 1.34, 27.48], [-3.69, 4.62, 27.0], [0.82, 4.2, 26.42], [-5.65, 4.01, 26.4], [-3.29, 2.57, 26.44], [-4.04, 6.15, 25.42], [-1.73, 4.77, 25.65], [-0.75, 1.95, 25.46], [-1.86, 6.82, 25.08]], "largest_force_eV_per_A": 0.018}, "notes_on_the_results": {"warnings": ["Alone, the slab of SiC has states deep in its gap, as a face that isn't fully reconstructed does. Its bare levels, the dipole and the work may therefore be far from a real surface's, and so may the line-up where the crystals hardly bond."]}, "run_times": ["structure search with the learned potential PET-MAD and D3 (112 atoms): 326 s on 16 vCPUs (AMD EPYC).", "r²SCAN+rVV10 potentials and edges of a bulk crystal in our DFT code (2 atoms): 6 s on 16 vCPUs (Intel Xeon).", "HSE06 band edges of a bulk crystal in our DFT code (2 atoms): 8 s on 16 vCPUs (Intel Xeon).", "r²SCAN+rVV10 relaxation of a slab in our DFT code, 3 runs (40 to 112 atoms): 51 to 545 s each on 16 vCPUs (AMD EPYC, Intel Xeon).", "r²SCAN+rVV10 single point of a slab in our DFT code, 3 runs (40 to 112 atoms): 30 to 256 s each on 16 vCPUs (AMD EPYC, Intel Xeon)."]}